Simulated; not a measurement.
{"property": "local vibrational modes of a defect", "host": "4H-SiC", "formula": "SiC", "defect": "F on a site of C paired with vanadium (V, which isn't a vacancy) on a site of Si", "symbol": "F_C–V_Si", "charge": "-1", "space_group_of_the_host": "P6_3mc", "series": ["Local modes of F on a site of C paired with another defect, in 4H-SiC", "Local modes of F_C–V_Si in 4H-SiC, by charge", "Local modes of F_C–V_Si(-1) across hosts"], "method": "Every value is calculated by DFT, and not measured, in the plane-wave PAW program VASP 6.6.1, and is in the meta-GGA r²SCAN unless it's under another method's name. The cell has 96 sites, on the lattice of r²SCAN in our DFT code, with one mean-value k-point, a cutoff of 500 eV and the PAW files C_GW_new, F_GW_new, Si and V_sv_GW. Its charge has a uniform background, and its forces no correction for that. Each run began with a rough one in PBEsol, from neutral atoms, whose mismatch in charge can set off a BRMIX warning there. The form and spin that it starts from were the lowest at this charge in HSE06, in a search of many sites, shapes and spins in our DFT code, on an earlier build, in which this charge is stable for some Fermi levels. That leaves out states whose carrier spreads into the host's bands. Such a search misses a lower form in about 4% of cases. r²SCAN relaxed that start, and moved the light atom (F#1) by ±0.02 Å along three axes. The other force constants began as the perfect supercell's in r²SCAN, with guessed springs for new bonds. Those that a local mode needs were then calculated, by further moves along it, until at least 95% of it lay along calculated moves. That analysis is by our own code. To compare methods, the screened hybrid HSE06 and the GGAs PBEsol and RPBE were each set to relax the defect in that cell, and to move one light atom there along its stiffest axis. All keep that one lattice. Each method's own would change its values. There is no dispersion term, spin–orbit coupling, temperature or zero-point expansion of the lattice.", "lab_check": "For modes of heavier atoms, r²SCAN passed a check against 45 measured lines in semiconductors, with none in an oxide. It found no mode for one. Its harmonic values of the rest were 2.0% off on average and 9% at worst, and its changes between defects in one host were 8% off, with the right sign in 269 of the 270 that were over 3%. HSE06 was about 2% off, and PBEsol and RPBE 3 to 4% too low. Over both H and heavier atoms, 45 isotope shifts were 4.6% off. Most of the measured lines were read in abstracts, reviews and tables, and no mode in a gap of the host's bands was among them.", "known_error": "In 95 defects in oxides, nitrides and other crystals with wide gaps, a cell of about twice this size changed local modes by 0.5% on average and 2.6% at most, but for one that relaxed otherwise. A 2×2×2 k-mesh changed those of about 120 defects by 0.2% on average and 3% at most. Harder PAW files at 950 eV changed 115 defects' modes by 0.5% on average and 7% at most. Moving every atom changed three defects' by at most 0.2%. A mode near a band's edge can count as local in one cell and not in another, and one can be missed if it's weakly localised, above all in a gap, or if it lies mostly on a displaced neighbour. Under 1,000 cm⁻¹ HSE06's values, which come from its forces, are now and then rough. ", "definitions": "A local mode here lies outside the perfect crystal's phonon bands (over 1% above their top, or in a gap and 2.5% clear of them), and has at least 30% of its kinetic energy on the light atoms and their neighbours. The defect's other atoms may have modes of their own, which are given apart, and only where they were calculated and lie over 2% above the bands. The point group is that of the atoms within about 3 Å of the defect, to 0.05 Å. Modes that it makes degenerate are given as one, at their mean, since the cell's shape and its k-points can split them, and can lower the point group too. Wavenumbers are harmonic unless they're called anharmonic, and are for each element's commonest isotope. Whether a mode shows in infrared absorption or Raman scattering isn't calculated. A light atom's force constants and own wavenumbers are with every other atom held, along its three principal axes, and aren't lines of a spectrum. Its quartiles are those of the wavenumbers among which its kinetic energy along that axis is shared once all atoms move. Inside the host's bands these are rough, since they rest mostly on the perfect crystal's force constants, and are no sharp lines. A small v is a vacancy.", "structure_in_r²SCAN": {"shape": "One F lies 0.82 Å from a 4-fold site of C, with 1 Si at 1.61 Å and 1 V at 1.98 Å. One V lies 0.32 Å from a 4-fold site of Si, with 1 F at 1.98 Å and 3 C at 2.02 to 2.12 Å. Those two atoms are 1.98 Å apart.", "point_group": "Cs", "atoms_Å": {"F#1": "0.000 0.000 0.000", "Si#2": "0.067 -0.051 -1.611", "V#3": "-1.167 0.661 1.461"}, "largest_force_left_eV/Å": 0.004}, "electrons_in_r²SCAN": {"net_spin_μB": 3, "moments_in_the_atoms'_spheres_μB": {"V#3": 1.8}, "least_gap_within_one_spin_at_the_k_point_eV": 0.64, "energies_of_other_net_spins_above_it_unrelaxed_eV": {"1 μB": 0.13, "5 μB": 1.43}}, "top_of_the_host's_phonon_bands_in_r²SCAN": "956 cm⁻¹, from the force constants of a perfect cell of 160 sites. Those lack the long-range field of the longest longitudinal optical waves, which may lie higher, or in a gap. Without that field a gap among the optical bands can also close, and a mode in it then isn't listed.", "local_modes": "In r²SCAN none was found about F#1, whose motion is shared among the host's own modes, or only weakly localised.", "light_atoms_in_r²SCAN": [{"atom": "F#1", "neighbours_Å": {"Si#2": 1.613, "V#3": 1.984}, "angle_between_them_°": 140, "principal_axes": [{"axis": "-0.12 0.07 0.99", "force_constant_eV/Å²": 37.2, "own_wavenumber_cm⁻¹": 729, "quartiles_cm⁻¹": [480, 830, 840]}, {"axis": "0.86 -0.49 0.14", "force_constant_eV/Å²": 4.44, "own_wavenumber_cm⁻¹": 252, "quartiles_cm⁻¹": [140, 140, 290]}, {"axis": "0.49 0.87 0.00", "force_constant_eV/Å²": 2.14, "own_wavenumber_cm⁻¹": 175, "quartiles_cm⁻¹": [100, 100, 100]}]}], "own_wavenumber_of_F#1_along_its_stiffest_axis": {"by_method_cm⁻¹": {"r²SCAN": 729, "HSE06": 731, "PBEsol": 694, "RPBE": 674}, "methods'_range_as_%_of_their_mean": 8.0}, "bonds_by_method_Å": {"F#1–Si#2": {"r²SCAN": 1.613, "HSE06": 1.613, "PBEsol": 1.629, "RPBE": 1.642}}, "host_crystal": {"primitive_cell_Å": ["3.0779 0.0000 0.0000", "-1.5390 2.6655 0.0000", "0.0000 0.0000 10.0772"], "supercell_matrices": {"96 sites": [[4, 2, 0], [-2, 2, 0], [1, 2, 1]]}}, "run_times": ["r²SCAN relaxation, force constants and local modes, in VASP, in the small cell (96 atoms): 1,572 s on 16 vCPUs (AMD EPYC).", "HSE06 relaxation and displacements, in VASP, in the small cell (96 atoms): 5,795 s on 32 vCPUs (AMD EPYC).", "PBEsol relaxation and displacements, in VASP, in the small cell (96 atoms): 1,831 s on 16 vCPUs (Intel Xeon).", "RPBE relaxation and displacements, in VASP, in the small cell (96 atoms): 760 s on 16 vCPUs (AMD EPYC).", "r²SCAN single point at another spin, in VASP, in the small cell, 2 runs (96 atoms): 165 to 203 s each on 16 vCPUs (AMD EPYC)."]}